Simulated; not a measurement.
{"series": "V at the Σ11 (113)[1-10] symmetric tilt boundary of fcc metals", "what_changes": "the host", "about": "These values are gathered from the members' own records, and the series may have further members that aren't given here. A pair of members is compared in the methods that have both. The methods disagree on it if two put it in opposite orders, each by more than any stated margin, and it's otherwise too close to tell if one is within that margin. Signs are counted likewise. A percentage is null where the mean size is within the margin. Agreement between methods doesn't show that they're right.", "quantities": [{"quantity": "segregation energy, in eV: the guest's lowest form at the boundary less its lowest in the bulk, so negative where it's bound", "methods_and_checks": ["r²SCAN relaxations, from a learned potential's search, with the other methods as single points on those structures, scaled to their own lattices. They're at 0 K, with one guest in a small periodic cell. In our tests on 14 cases in metals, twice the area moved the lowest segregation energy by 0.04 eV on average (6% of the mean size, and at most 0.20 eV), and the change in the work of separation by 0.05 eV on average (5% of the mean size, and at most 0.39 eV). Harder searches on other potentials found a form over 0.05 eV lower, in the bulk or at the boundary, in none of 40 random cases, and on the faces in 1 of 40. This sort missed its lab check, of segregation energies in metals. Differences between guests' enthalpies in one metal were off by 0.43 eV, or 139% of their measured size. The median of three of our higher-energy boundaries stood for a polycrystal. Ours is the lowest site's energy at 0 K, while a measurement is made hot, and averages over many sites."], "members": [{"member": "Cu", "r²SCAN": -0.1, "PBEsol": -0.08, "RPBE": -0.07}, {"member": "Rh", "r²SCAN": -0.04, "PBEsol": -0.04, "RPBE": -0.04}], "agreement": {"margin": 0.05, "all methods": {"on_each_member's_sign": {"agree": 1, "disagree": 0, "too_close_to_tell": 1}, "on_each_pair's_order": {"agree": 0, "disagree": 0, "too_close_to_tell": 1}}, "PBEsol against r²SCAN": {"on_each_member's_sign": {"agree": 1, "disagree": 0, "too_close_to_tell": 1}, "on_each_pair's_order": {"agree": 0, "disagree": 0, "too_close_to_tell": 1}, "mean_difference": 0.01, "mean_absolute_difference_as_percent_of_the_mean_size": 14.3, "mean_absolute_difference_in_changes_between_members_as_percent_of_their_mean_size": 33.3}, "RPBE against r²SCAN": {"on_each_member's_sign": {"agree": 1, "disagree": 0, "too_close_to_tell": 1}, "on_each_pair's_order": {"agree": 0, "disagree": 0, "too_close_to_tell": 1}, "mean_difference": 0.015, "mean_absolute_difference_as_percent_of_the_mean_size": 21.4, "mean_absolute_difference_in_changes_between_members_as_percent_of_their_mean_size": 50.0}}}, {"quantity": "change in the ideal work of separation, in eV for each guest, when the boundary is parted into two free faces, with the guest in its lowest form on or just under either face", "methods_and_checks": ["r²SCAN relaxations, from a learned potential's search, with the other methods as single points on those structures, scaled to their own lattices. They're at 0 K, with one guest in a small periodic cell. In our tests on 14 cases in metals, twice the area moved the lowest segregation energy by 0.04 eV on average (6% of the mean size, and at most 0.20 eV), and the change in the work of separation by 0.05 eV on average (5% of the mean size, and at most 0.39 eV). Harder searches on other potentials found a form over 0.05 eV lower, in the bulk or at the boundary, in none of 40 random cases, and on the faces in 1 of 40. This sort passed its lab check, of the sign of a guest's effect on cohesion in metals. Most of those measurements are loose, and the size of the change is unchecked."], "members": [{"member": "Cu", "r²SCAN": 0.01, "PBEsol": -0.06, "RPBE": -0.04}, {"member": "Rh", "r²SCAN": -0.07, "PBEsol": -0.08, "RPBE": -0.08}], "agreement": {"margin": 0.05, "all methods": {"on_each_member's_sign": {"agree": 1, "disagree": 0, "too_close_to_tell": 1}, "on_each_pair's_order": {"agree": 0, "disagree": 0, "too_close_to_tell": 1}}, "PBEsol against r²SCAN": {"on_each_member's_sign": {"agree": 1, "disagree": 0, "too_close_to_tell": 1}, "on_each_pair's_order": {"agree": 0, "disagree": 0, "too_close_to_tell": 1}, "mean_difference": -0.04, "mean_absolute_difference_as_percent_of_the_mean_size": null, "mean_absolute_difference_in_changes_between_members_as_percent_of_their_mean_size": 75.0}, "RPBE against r²SCAN": {"on_each_member's_sign": {"agree": 1, "disagree": 0, "too_close_to_tell": 1}, "on_each_pair's_order": {"agree": 0, "disagree": 0, "too_close_to_tell": 1}, "mean_difference": -0.03, "mean_absolute_difference_as_percent_of_the_mean_size": null, "mean_absolute_difference_in_changes_between_members_as_percent_of_their_mean_size": 50.0}}}]}